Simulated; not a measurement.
{"property": "ideal tensile strength", "host": "W", "host_structure": "bcc", "load": "tension along [1 0 0]", "guest": "Rh on 1 of 16 W sites", "cell": "W15Rh", "series": ["The ideal strength of bcc W in tension along [1 0 0], with a guest on 1 of 16 W sites", "The ideal strength of bcc W in tension along [1 0 0], by its share of Rh on W sites"], "definition": "The crystal is stretched along [1 0 0], which is z, with its atoms and the other five stresses relaxed. The x axis is along [0 1 0]. The guests form an ordered, neutral superlattice, whether or not so much would dissolve. Its planes of guests can set the peak, so a random solution's strength may be quite different. The ideal strength is the first peak of the true stress against the engineering strain, along a path that keeps the cell's periodicity and the symmetry that the load leaves. It is an upper bound for a crystal with no defects, and real ones usually fail far below it.", "method": "r²SCAN, PBEsol and RPBE each relaxed the crystal and followed its own path, in VASP 6.6.1 (a patched build), in a cell of 16 atoms with 432 k-points and Methfessel–Paxton smearing of 0.2 eV. All values are from plane waves to 600 eV and the PAW datasets W_sv_GW and Rh_sv_GW. Stresses were corrected for the basis's Pulay stress. An optimiser of ours relaxed whatever the load's symmetry leaves free, until what was left should change the stress by about 1% or 0.02 GPa, though a point, even the peak, can be some 6% high where the crystal is about to give way. The highest point was then nudged, within that symmetry, and relaxed again more tightly. A fall of under 2% or 0.12 GPa isn't counted as a peak. The peak is the highest calculated point, so its strain can be off by half a step, and its stress can be about 2% low. The runs had no spin, and at the highest stress a start from parallel moments found no lower state. With no load, the cell was also relaxed from a shake, which found nothing over 0.015 eV lower. The pure host's path, on its own usual k-mesh, was tested near its highest stress, and further back if it was unstable there. The test took the phonons by finite displacements (Phonopy), at the 32 wavevectors of a supercell of 32 atoms with 216 k-points, and long waves in every direction from the elastic constants under that stress. It misses instabilities at other wavevectors, and any that has healed by that strain. Wavevectors are in the conventional cell's reciprocal vectors. There is no spin–orbit coupling, zero-point motion or temperature.", "known_errors": "Values of this sort haven't been checked against measurements. In a sample of cases, a finer k-mesh with less smearing moved most peaks by under 1%, but several metals' by up to 7%. Where a curve pauses, the mesh can also decide whether that pause counts as the first peak, and so change the value severalfold. Single points in a second code, our DFT code, on the same structures gave most peak stresses within 2%, and all over 1 GPa within 6%. A metal's first slope is less certain than its peak. In tests of a metal with a guest, the finer mesh moved changes from the pure host of under 20% by up to 2 percentage points, so a smaller change means little.", "peak_stress_GPa": {"r2SCAN": 26.0, "PBEsol": 23.3, "RPBE": 21.5}, "agreement": "The methods span 4.5 GPa, or 19% of their mean size.", "strain_at_the_peak_percent": {"r2SCAN": 13.9, "PBEsol": 12.5, "RPBE": 12.5}, "how_the_path_ends": {"r2SCAN, PBEsol and RPBE": "The stress passes through a smooth peak."}, "earlier_instability": "Whether a distortion that the path forbids sets in earlier wasn't tested. In r²SCAN, in the pure host, no tested phonon or long wave is clearly unstable at a strain of 12.5%, where the stress is 96% of its highest.", "pure_host_peak_stress_on_the_same_k_points_GPa": {"r2SCAN": 32.3, "PBEsol": 29.8, "RPBE": 27.4}, "change_from_the_pure_host_percent": {"r2SCAN": -19.5, "PBEsol": -22.0, "RPBE": -21.4}, "agreement_on_the_change": "The methods agree on the sign. They span 2.5 percentage points, or 12% of their mean size.", "unstrained_crystal": {"space_group": "Pm-3m (221)", "conventional_cell_to_which_the_indices_refer_as_a_mean_over_the_supercell": {"r2SCAN": {"a_ang": 3.16}, "PBEsol": {"a_ang": 3.147}, "RPBE": {"a_ang": 3.19}}, "volume_that_the_guest_adds_good_to_about_1_r2SCAN_ang3": -1.6, "structure_r2SCAN": {"cell_ang": [[0.0, 6.32, 0.0], [6.32, 0.0, 0.0], [0.0, 0.0, -6.32]], "atoms_ang": ["W 1.590 4.730 -4.730", "W 4.730 1.590 -4.730", "W 0.000 0.000 -3.160", "W 1.590 1.590 -1.590", "W 3.160 0.000 0.000", "W 0.000 3.160 0.000", "W 1.590 1.590 -4.730", "W 3.160 3.160 -3.160", "W 4.730 1.590 -1.590", "W 1.590 4.730 -1.590", "W 3.160 3.160 0.000", "W 4.730 4.730 -4.730", "W 0.000 3.160 -3.160", "W 3.160 0.000 -3.160", "W 4.730 4.730 -1.590", "Rh 0.000 0.000 0.000"]}}, "path_r2SCAN": {"columns": ["strain_percent", "stress_GPa", "energy_meV_per_atom", "volume_change_percent", "strain_along_x_percent", "strain_along_y_percent", "the_W–W_bond_that_stretches_most_ang"], "rows": ["0.0 | -0.01 | 0.0 | 0.0 | 0.0 | 0.0 | 3.18", "1.0 | 3.78 | 1.9 | 0.4 | -0.3 | -0.3 | 3.213", "2.5 | 8.9 | 11.2 | 1.0 | -0.7 | -0.7 | 3.264", "5.0 | 15.9 | 41.5 | 2.0 | -1.5 | -1.5 | 3.349", "7.5 | 21.2 | 85.8 | 2.8 | -2.2 | -2.2 | 3.435", "10.0 | 24.3 | 139.1 | 3.5 | -3.0 | -3.0 | 3.529", "12.5 | 25.7 | 196.4 | 3.9 | -3.9 | -3.9 | 3.627", "13.9 | 26.0 | 229.0 | 4.1 | -4.4 | -4.4 | 3.667", "15.0 | 25.8 | 254.9 | 4.2 | -4.8 | -4.8 | 3.701", "16.2 | 25.0 | 282.9 | 4.1 | -5.4 | -5.4 | 3.715", "17.5 | 23.3 | 309.4 | 3.9 | -6.0 | -6.0 | 3.72"]}, "path_PBEsol_strain_percent_and_stress_GPa": "0.0 0.01; 1.0 3.58; 2.5 8.45; 5.0 15.2; 7.5 20.2; 10.0 22.9; 12.5 23.3; 13.8 23.0; 15.0 22.0", "path_RPBE_strain_percent_and_stress_GPa": "0.0 0.01; 1.0 3.29; 2.5 7.72; 5.0 13.8; 7.5 18.3; 10.0 20.8; 12.5 21.5; 15.0 21.1", "at_the_highest_stress_r2SCAN": {"space_group": "P4/mmm (123)", "stresses_xx_yy_zz_yz_xz_xy_GPa_tension_positive": [-0.01, -0.01, 26.0, 0.0, 0.0, 0.0], "bonds_in_the_cell_with_their_lengths_unstrained_and_here_ang": ["4 W–W: 3.18 to 3.67", "2 W–Rh: 3.16 to 3.60", "6 W–W: 3.16 to 3.60", "4 W–W: 3.14 to 3.53", "8 W–W: 2.73 to 2.82", "16 W–W: 2.74 to 2.82", "8 W–W: 2.72 to 2.78", "4 more sets", "12 W–W: 3.16 to 3.02", "4 W–Rh: 3.16 to 3.02", "8 W–W: 3.18 to 3.01"], "structure": {"cell_ang": [[0.0, 6.042, 0.0], [6.042, 0.0, 0.0], [0.0, 0.0, -7.198]], "atoms_ang": ["W 1.507 4.536 -5.365", "W 4.536 1.507 -5.365", "W 0.000 0.000 -3.599", "W 1.507 1.507 -1.833", "W 3.021 0.000 0.000", "W 0.000 3.021 0.000", "W 1.507 1.507 -5.365", "W 3.021 3.021 -3.599", "W 4.536 1.507 -1.833", "W 1.507 4.536 -1.833", "W 3.021 3.021 0.000", "W 4.536 4.536 -5.365", "W 0.000 3.021 -3.599", "W 3.021 0.000 -3.599", "W 4.536 4.536 -1.833", "Rh 0.000 0.000 0.000"]}}, "run_times": ["r²SCAN relaxation of the crystal, in VASP, 2 runs (1 atoms): 32 to 237 s each on 16 vCPUs (AMD EPYC).", "r²SCAN relaxations of the crystal with its guest, in VASP (16 atoms): 1,550 s on 32 vCPUs (Intel Xeon).", "r²SCAN relaxations along the path, in VASP, 4 runs (16 atoms): 1,110 to 1,518 s each on 32 vCPUs (AMD EPYC, Intel Xeon).", "r²SCAN relaxations along the path, in VASP, 2 runs (1 atoms): 268 to 558 s each on 16 vCPUs (AMD EPYC, Intel Xeon).", "r²SCAN phonons and stiffness of the unstrained crystal, in VASP (32 atoms): 3,227 s on 32 vCPUs (AMD EPYC).", "r²SCAN phonons and stiffness of the strained crystal, in VASP (32 atoms): 3,021 s on 32 vCPUs (AMD EPYC).", "r²SCAN single point at the peak, and a trial of moments, in VASP (16 atoms): 1,371 s on 32 vCPUs (AMD EPYC).", "PBEsol relaxation of the crystal, in VASP (16 atoms): 276 s on 32 vCPUs (AMD EPYC).", "PBEsol relaxations along the path, in VASP, 3 runs (16 atoms): 516 to 1,312 s each on 32 vCPUs (AMD EPYC).", "PBEsol relaxation of the crystal, in VASP (1 atoms): 34 s on 16 vCPUs (Intel Xeon).", "PBEsol relaxations along the path, in VASP (1 atoms): 265 s on 16 vCPUs (AMD EPYC).", "RPBE relaxation of the crystal, in VASP (16 atoms): 215 s on 32 vCPUs (Intel Xeon).", "RPBE relaxations along the path, in VASP, 2 runs (16 atoms): 753 to 1,469 s each on 32 vCPUs (AMD EPYC).", "RPBE relaxation of the crystal, in VASP (1 atoms): 74 s on 16 vCPUs (AMD EPYC).", "RPBE relaxations along the path, in VASP (1 atoms): 141 s on 16 vCPUs (Intel Xeon)."]}